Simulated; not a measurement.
{"material": "P4₂/mnm MgH₂(101) on Cmcm InPO₄(010)", "family": "junctions of semiconductors and insulators", "design": {"substrate": "InPO4", "film": "MgH2", "fit": 1}, "method": "One abrupt interface between two stoichiometric slabs in vacuum, at 0 K, with the film strained to the substrate. Indices are on the axes of each space group's standard setting. Each crystal was relaxed beforehand in r²SCAN+rVV10 in VASP. The learned potential PET-MAD ranked its faces and endings, and with D3 chose the arrangement, and but for magnetic metals and some other magnets set the film's thinning and inner displacements and each slab's far face, which DFT holds as they are. r²SCAN+rVV10 in our DFT code (PAW, 480 eV, dipole correction) relaxed up to 6 Å on each side of the interface, and the same atoms of each slab alone, for up to three pairs of endings. The values are those of the pair with the highest work of separation less the cost of its two cuts, which is the potential's less what the bare slabs gain in DFT. Band edges are those of the unstrained bulk crystals in HSE06, plus any spin–orbit shift from r²SCAN in VASP, lined up by the atoms' potentials in each slab's middle, and followed to the interface along any field there.", "check_against_measurements": {"summary": "The valence offsets were compared with published measurements on 103 pairs, whatever face was measured, and the conduction offsets on 40, many of them derived from measured gaps. They were 0.91 and 0.93 eV off (root mean square). Half of the valence offsets were within 0.38 eV, but 19 missed by over 1 eV, and the worst by 3.9 eV. Sorted afterwards, those with a face that is said to be made neutral by a partly filled plane, or with a warning of a field, did no better than predicting no change, and those with a gap of over 6 eV were about 1.2 eV off. The work and the dipole are unchecked. About a fifth of the library was added after this comparison: most of its magnets, ordered alloys and semimetals, every crystal of over 24 atoms, and those with Pr, Nd or a noble gas.", "properties": {"valence offset": {"bar": "missed, with a mean error in a change of 0.92 eV, against a bar of 0.35 and 1.76 for predicting no change", "least_change_taken_as_resolved": "0.95 eV"}, "conduction offset": {"bar": "missed, with a mean error in a change of 0.70 eV, against a bar of 0.35 and 1.42 for predicting no change", "least_change_taken_as_resolved": "0.95 eV"}}}, "warnings": ["Nothing tests how far the two crystals would react in time, or whether this interface could be grown. Other faces, endings or oxygen contents can give very different values."], "caution": "Some of these results are doubtful; see the notes after them.", "substrate": {"formula": "InPO4", "space_group": "Cmcm", "lattice_lengths_A": [5.329, 7.944, 6.783], "face": "(010)", "cells_in_the_ending": 1, "outer_planes_before_relaxing": "O₂, P at 0.8 Å, In₂O₂ at 1.8 Å, O₂ at 2.2 Å", "on_the_relaxed_bare_face": "each element's outermost atom lies at a depth of 0.0 Å for O, 0.6 Å for P and 1.5 Å for In", "hse06_gap_eV": 4.53, "r2scan_rvv10_gap_without_spin_orbit_coupling_eV": 3.34, "spin_orbit_coupling_included": true, "bare_ionisation_energy_eV": 9.0, "bare_electron_affinity_eV": 4.48}, "film": {"formula": "MgH2", "space_group": "P4_2/mnm", "lattice_lengths_A": [4.468, 4.468, 2.988], "face": "(101)", "cells_in_the_ending": 1, "outer_planes_before_relaxing": "H₂, Mg₂ at 0.8 Å, H₂ at 1.5 Å, H₂ at 2.5 Å", "on_the_relaxed_bare_face": "each element's outermost atom lies at a depth of 0.0 Å for H and 0.8 Å for Mg", "note": "The lattice lengths are the unstrained crystal's, and the bare levels the strained film's.", "hse06_gap_eV": 4.88, "r2scan_rvv10_gap_without_spin_orbit_coupling_eV": 4.37, "spin_orbit_coupling_included": false, "bare_ionisation_energy_eV": 6.76, "bare_electron_affinity_eV": 1.88}, "fit": "3 cells of MgH₂(101) on 2 of InPO₄(010), with [10-1] along [100], in 72.3 Å² and 264 atoms; the film is strained by +1.2% and −0.8% in the plane and −0.1% along its normal", "values": {"valence_offset_eV": 1.35, "conduction_offset_eV": 1.71, "work_of_separation_J_per_m2": 1.97, "shortest_distance_across_A": 1.71, "interface_dipole_eV": -0.89, "alignment": "staggered (type II), with the lower conduction edge in InPO₄ and the higher valence edge in MgH₂"}, "standard_errors": {}, "definitions": {"valence_offset_eV": "The film's valence edge less the substrate's.", "conduction_offset_eV": "The film's conduction edge less the substrate's.", "work_of_separation_J_per_m2": "The energy to part the interface into two relaxed slabs, with the film still strained.", "shortest_distance_across_A": "The shortest distance between an atom of the substrate and one of the film.", "interface_dipole_eV": "How far joining raises the film's levels against the substrate's, from where a common vacuum level puts them."}, "search": ["the learned potential PET-MAD, with D3's dispersion, relaxed 32 placings, and has a work of separation of 1.70 J/m² for this one", "InPO₄ ends, before relaxing and in one cell of its face, in O₂, P at 0.8 Å, In₂O₂ at 1.8 Å, O₂ at 2.2 Å", "MgH₂ ends, before relaxing and in one cell of its face, in H₂, Mg₂ at 0.8 Å, H₂ at 1.5 Å, H₂ at 2.5 Å"], "other_endings": [], "bonding": "shortest distance across 1.71 Å (H–In, the film's atom first); contacts within 1.17 times their covalent radii and 0.7 Å of both atoms' shortest: H–In 4.1 per nm² at 1.71–1.77 Å, Mg–O 11.1 per nm² at 2.02–2.31 Å, Mg–P 2.8 per nm² at 2.69–2.70 Å", "structure": {"cell_A": [[5.329, 0.0, 0.0], [0.0, 13.567, 0.0], [0.0, 0.0, 53.76]], "symbols": "O O P O O In In O O P O O O O P O O In In O O P O O O O P O O In In O O P O O O O P O O In In O O P O O O O P O O In In O O P O O O O P O O In In O O P O O O O P O O In In O O P O O O O P O O In In O O P O O O O P O O In In O O P O O O O P O O In In O O P O O H H Mg Mg H H H H Mg Mg H H H H Mg Mg H H H H Mg Mg H H H H Mg Mg H H H H Mg Mg H H H H Mg Mg H H H H Mg Mg H H H H Mg Mg H H H H Mg Mg H H H H Mg Mg H H H H Mg Mg H H H H Mg Mg H H H H Mg Mg H H H H Mg Mg H H H H Mg Mg H H H H Mg Mg H H H H Mg Mg H H H H Mg Mg H H H H Mg Mg H H H H Mg Mg H H H H Mg Mg H H H H Mg Mg H H H H Mg Mg H H", "substrate_atoms": 120, "positions_from_the_learned_potential_A": [[3.4, 3.79, 7.28], [3.39, 6.38, 7.27], [2.89, 5.09, 7.91], [1.31, 5.08, 8.16], [3.7, 5.09, 9.28], [5.06, 3.43, 8.82], [5.05, 13.53, 8.81], [3.81, 1.7, 9.02], [1.2, 1.69, 8.97], [2.5, 1.69, 9.9], [2.55, 2.97, 10.7], [2.55, 0.42, 10.7], [0.04, 3.78, 10.86], [0.04, 6.4, 10.86], [0.01, 5.09, 11.62], [4.06, 5.09, 12.52], [1.27, 5.09, 12.52], [2.66, 3.39, 12.76], [2.66, 0.0, 12.76], [1.27, 1.7, 12.99], [4.06, 1.7, 12.99], [0.0, 1.7, 13.9], [0.0, 2.99, 14.69], [0.0, 0.41, 14.69], [2.66, 3.8, 14.8], [2.66, 6.38, 14.8], [2.66, 5.09, 15.59], [1.39, 5.09, 16.49], [3.94, 5.09, 16.49], [0.0, 3.39, 16.73], [0.0, 0.0, 16.73], [3.94, 1.7, 16.96], [1.39, 1.7, 16.96], [2.66, 1.7, 17.87], [2.66, 2.99, 18.66], [2.66, 0.41, 18.66], [0.0, 3.8, 18.77], [0.0, 6.38, 18.77], [0.0, 5.09, 19.56], [4.06, 5.09, 20.47], [1.27, 5.09, 20.47], [2.66, 3.39, 20.7], [2.66, 0.0, 20.7], [1.27, 1.7, 20.94], [4.06, 1.7, 20.94], [5.33, 1.69, 21.82], [5.31, 2.96, 22.66], [5.32, 0.41, 22.63], [2.66, 3.82, 22.74], [2.66, 6.42, 22.72], [2.81, 5.13, 23.49], [1.63, 5.12, 24.53], [4.15, 5.13, 24.26], [0.28, 3.47, 24.6], [0.03, 13.54, 24.64], [3.84, 0.77, 25.96], [1.58, 1.51, 24.81], [2.43, 1.42, 26.14], [2.61, 2.79, 26.76], [1.52, 0.49, 27.01], [3.4, 10.57, 7.28], [3.39, 13.17, 7.27], [2.89, 11.87, 7.91], [1.31, 11.87, 8.16], [3.7, 11.87, 9.28], [5.06, 10.21, 8.82], [5.05, 6.75, 8.81], [3.81, 8.48, 9.02], [1.2, 8.48, 8.97], [2.5, 8.48, 9.9], [2.55, 9.76, 10.7], [2.55, 7.2, 10.7], [0.04, 10.56, 10.86], [0.04, 13.18, 10.86], [0.01, 11.87, 11.62], [4.06, 11.87, 12.52], [1.27, 11.87, 12.52], [2.66, 10.17, 12.76], [2.66, 6.78, 12.76], [1.27, 8.48, 12.99], [4.06, 8.48, 12.99], [0.0, 8.48, 13.9], [0.0, 9.77, 14.69], [0.0, 7.19, 14.69], [2.66, 10.58, 14.8], [2.66, 13.16, 14.8], [2.66, 11.87, 15.59], [1.39, 11.87, 16.49], [3.94, 11.87, 16.49], [0.0, 10.17, 16.73], [0.0, 6.78, 16.73], [3.94, 8.48, 16.96], [1.39, 8.48, 16.96], [2.66, 8.48, 17.87], [2.66, 9.77, 18.66], [2.66, 7.19, 18.66], [0.0, 10.58, 18.77], [0.0, 13.16, 18.77], [0.0, 11.87, 19.56], [4.06, 11.87, 20.47], [1.27, 11.87, 20.47], [2.66, 10.17, 20.7], [2.66, 6.78, 20.7], [1.27, 8.48, 20.94], [4.06, 8.48, 20.94], [0.0, 8.5, 21.86], [0.01, 9.8, 22.65], [0.03, 7.27, 22.75], [2.62, 10.62, 22.77], [2.68, 13.2, 22.75], [2.71, 11.92, 23.54], [1.5, 11.95, 24.55], [4.02, 11.88, 24.4], [0.17, 10.12, 24.65], [0.16, 6.76, 24.79], [4.09, 8.44, 25.1], [1.6, 8.37, 25.14], [2.86, 8.48, 26.04], [2.76, 9.75, 26.9], [2.95, 7.32, 27.08], [2.05, 0.8, 46.49], [4.71, 0.25, 46.49], [3.21, 13.14, 45.68], [0.55, 1.48, 45.68], [4.23, 2.5, 45.04], [1.56, 3.07, 45.04], [0.37, 0.79, 43.92], [3.04, 0.26, 43.91], [1.46, 12.93, 43.24], [4.13, 1.69, 43.24], [2.56, 2.52, 42.49], [5.21, 3.06, 42.49], [4.02, 0.81, 41.5], [1.36, 0.25, 41.51], [5.11, 12.97, 40.77], [2.44, 1.66, 40.77], [0.89, 2.54, 40.01], [3.56, 3.04, 40.01], [2.34, 0.78, 39.04], [5.01, 0.28, 39.04], [3.46, 12.97, 38.28], [0.79, 1.66, 38.28], [4.58, 2.54, 37.53], [1.91, 3.04, 37.53], [0.7, 0.78, 36.56], [3.36, 0.28, 36.56], [1.81, 12.97, 35.8], [4.48, 1.66, 35.8], [2.93, 2.54, 35.04], [0.26, 3.04, 35.05], [4.38, 0.78, 34.08], [1.72, 0.28, 34.07], [0.17, 12.97, 33.32], [2.83, 1.66, 33.32], [1.29, 2.58, 32.6], [3.9, 3.1, 32.58], [2.68, 0.8, 31.56], [0.0, 0.34, 31.71], [3.86, 13.01, 30.82], [1.05, 1.72, 30.92], [4.74, 2.35, 30.19], [2.16, 3.07, 30.0], [0.9, 0.54, 29.48], [3.7, 0.13, 28.88], [1.88, 12.82, 28.53], [5.08, 1.29, 28.22], [5.04, 3.27, 26.13], [0.24, 2.99, 28.07], [2.05, 5.32, 46.49], [4.71, 4.77, 46.49], [3.21, 4.09, 45.68], [0.55, 6.0, 45.68], [4.23, 7.02, 45.04], [1.56, 7.59, 45.04], [0.37, 5.31, 43.92], [3.04, 4.78, 43.91], [1.46, 3.89, 43.24], [4.13, 6.21, 43.24], [2.56, 7.04, 42.49], [5.21, 7.59, 42.49], [4.02, 5.33, 41.5], [1.36, 4.77, 41.51], [5.11, 3.92, 40.77], [2.44, 6.18, 40.77], [0.89, 7.06, 40.01], [3.56, 7.57, 40.01], [2.34, 5.3, 39.04], [5.01, 4.8, 39.04], [3.46, 3.92, 38.28], [0.79, 6.18, 38.28], [4.58, 7.06, 37.53], [1.91, 7.57, 37.53], [0.7, 5.3, 36.56], [3.36, 4.8, 36.56], [1.81, 3.92, 35.8], [4.48, 6.18, 35.8], [2.93, 7.06, 35.04], [0.26, 7.57, 35.05], [4.38, 5.3, 34.08], [1.72, 4.8, 34.07], [0.17, 3.92, 33.32], [2.83, 6.18, 33.32], [1.25, 7.03, 32.52], [3.94, 7.53, 32.61], [2.71, 5.29, 31.52], [0.04, 4.74, 31.48], [3.79, 3.89, 30.69], [1.11, 6.14, 30.72], [4.87, 7.08, 30.04], [2.34, 7.47, 30.07], [0.95, 5.48, 28.84], [3.56, 4.9, 28.84], [1.87, 3.88, 28.24], [4.56, 6.5, 28.14], [0.08, 6.1, 26.44], [0.27, 8.22, 27.78], [2.05, 9.85, 46.49], [4.71, 9.29, 46.49], [3.21, 8.61, 45.68], [0.55, 10.52, 45.68], [4.23, 11.55, 45.04], [1.56, 12.11, 45.04], [0.37, 9.83, 43.92], [3.04, 9.3, 43.91], [1.46, 8.41, 43.24], [4.13, 10.73, 43.24], [2.56, 11.57, 42.49], [5.21, 12.11, 42.49], [4.02, 9.85, 41.5], [1.36, 9.29, 41.51], [5.11, 8.44, 40.77], [2.44, 10.71, 40.77], [0.89, 11.59, 40.01], [3.56, 12.09, 40.01], [2.34, 9.82, 39.04], [5.01, 9.32, 39.04], [3.46, 8.44, 38.28], [0.79, 10.71, 38.28], [4.58, 11.59, 37.53], [1.91, 12.09, 37.53], [0.7, 9.82, 36.56], [3.36, 9.32, 36.56], [1.81, 8.44, 35.8], [4.48, 10.71, 35.8], [2.93, 11.59, 35.04], [0.26, 12.09, 35.05], [4.38, 9.82, 34.08], [1.72, 9.32, 34.07], [0.17, 8.44, 33.32], [2.83, 10.71, 33.32], [1.28, 11.59, 32.65], [3.89, 12.13, 32.61], [2.65, 9.77, 31.66], [0.02, 9.33, 31.66], [3.82, 8.44, 30.94], [1.09, 10.77, 30.95], [4.94, 11.62, 30.28], [2.35, 11.99, 30.13], [1.1, 9.83, 29.38], [3.76, 9.36, 29.28], [2.11, 8.58, 28.56], [5.02, 10.1, 28.16], [5.33, 10.56, 26.29], [0.52, 11.77, 27.98]], "relaxed_positions_A": [[3.4, 3.79, 7.28], [3.39, 6.38, 7.27], [2.89, 5.09, 7.91], [1.31, 5.08, 8.16], [3.7, 5.09, 9.28], [5.06, 3.43, 8.82], [5.05, 13.53, 8.81], [3.81, 1.7, 9.02], [1.2, 1.69, 8.97], [2.5, 1.69, 9.9], [2.55, 2.97, 10.7], [2.55, 0.42, 10.7], [0.04, 3.78, 10.86], [0.04, 6.4, 10.86], [0.01, 5.09, 11.62], [4.06, 5.09, 12.52], [1.27, 5.09, 12.52], [2.66, 3.39, 12.76], [2.66, 0.0, 12.76], [1.27, 1.7, 12.99], [4.06, 1.7, 12.99], [0.0, 1.7, 13.9], [0.0, 2.99, 14.69], [0.0, 0.41, 14.69], [2.66, 3.8, 14.8], [2.66, 6.38, 14.8], [2.66, 5.09, 15.59], [1.39, 5.09, 16.49], [3.94, 5.09, 16.49], [0.0, 3.39, 16.73], [0.0, 0.0, 16.73], [3.94, 1.7, 16.96], [1.39, 1.7, 16.96], [2.66, 1.7, 17.87], [2.66, 2.99, 18.66], [2.66, 0.41, 18.66], [0.0, 3.8, 18.77], [0.0, 6.38, 18.77], [0.0, 5.09, 19.56], [4.06, 5.09, 20.47], [1.27, 5.09, 20.47], [2.66, 3.39, 20.7], [2.66, 0.0, 20.7], [1.27, 1.7, 20.94], [4.06, 1.7, 20.94], [5.33, 1.79, 21.83], [5.34, 3.19, 22.41], [5.35, 0.64, 22.83], [2.66, 3.84, 22.72], [2.73, 6.41, 22.74], [2.85, 5.11, 23.51], [1.67, 5.12, 24.57], [4.18, 5.07, 24.3], [0.41, 3.44, 24.43], [-0.13, 13.66, 24.84], [3.72, 0.74, 26.29], [2.14, 2.1, 24.77], [2.39, 1.53, 26.14], [2.5, 2.61, 27.24], [1.23, 0.53, 26.47], [3.4, 10.57, 7.28], [3.39, 13.17, 7.27], [2.89, 11.87, 7.91], [1.31, 11.87, 8.16], [3.7, 11.87, 9.28], [5.06, 10.21, 8.82], [5.05, 6.75, 8.81], [3.81, 8.48, 9.02], [1.2, 8.48, 8.97], [2.5, 8.48, 9.9], [2.55, 9.76, 10.7], [2.55, 7.2, 10.7], [0.04, 10.56, 10.86], [0.04, 13.18, 10.86], [0.01, 11.87, 11.62], [4.06, 11.87, 12.52], [1.27, 11.87, 12.52], [2.66, 10.17, 12.76], [2.66, 6.78, 12.76], [1.27, 8.48, 12.99], [4.06, 8.48, 12.99], [0.0, 8.48, 13.9], [0.0, 9.77, 14.69], [0.0, 7.19, 14.69], [2.66, 10.58, 14.8], [2.66, 13.16, 14.8], [2.66, 11.87, 15.59], [1.39, 11.87, 16.49], [3.94, 11.87, 16.49], [0.0, 10.17, 16.73], [0.0, 6.78, 16.73], [3.94, 8.48, 16.96], [1.39, 8.48, 16.96], [2.66, 8.48, 17.87], [2.66, 9.77, 18.66], [2.66, 7.19, 18.66], [0.0, 10.58, 18.77], [0.0, 13.16, 18.77], [0.0, 11.87, 19.56], [4.06, 11.87, 20.47], [1.27, 11.87, 20.47], [2.66, 10.17, 20.7], [2.66, 6.78, 20.7], [1.27, 8.48, 20.94], [4.06, 8.48, 20.94], [0.0, 8.48, 21.87], [-0.01, 9.8, 22.64], [0.05, 7.23, 22.72], [2.64, 10.68, 22.76], [2.72, 13.26, 22.73], [2.66, 11.98, 23.54], [1.37, 12.04, 24.42], [3.93, 11.95, 24.46], [0.1, 10.21, 24.65], [0.16, 6.78, 24.79], [4.05, 8.41, 24.99], [1.55, 8.44, 24.98], [2.81, 8.53, 25.89], [2.8, 9.86, 26.66], [2.72, 7.42, 26.96], [1.41, 0.99, 46.31], [4.07, 0.44, 46.31], [2.57, 13.33, 45.5], [-0.09, 1.67, 45.5], [3.59, 2.69, 44.87], [0.92, 3.26, 44.87], [-0.27, 0.98, 43.74], [2.4, 0.45, 43.74], [0.82, 13.12, 43.07], [3.48, 1.88, 43.07], [1.91, 2.71, 42.31], [4.57, 3.25, 42.32], [3.38, 1.0, 41.33], [0.72, 0.44, 41.33], [4.47, 13.16, 40.59], [1.8, 1.85, 40.59], [0.25, 2.73, 39.83], [2.92, 3.23, 39.84], [1.7, 0.97, 38.87], [4.37, 0.47, 38.86], [2.82, 13.16, 38.11], [0.15, 1.85, 38.11], [3.94, 2.73, 37.35], [1.27, 3.23, 37.35], [0.06, 0.97, 36.39], [2.72, 0.47, 36.38], [1.17, 13.16, 35.63], [3.84, 1.85, 35.63], [2.29, 2.73, 34.87], [-0.38, 3.23, 34.87], [3.74, 0.97, 33.9], [1.07, 0.47, 33.9], [-0.47, 13.16, 33.14], [2.19, 1.85, 33.14], [0.63, 2.74, 32.41], [3.29, 3.25, 32.36], [2.06, 0.97, 31.4], [-0.61, 0.48, 31.42], [3.18, 13.13, 30.6], [0.48, 1.88, 30.71], [4.28, 2.77, 29.88], [1.62, 3.27, 29.92], [0.29, 1.04, 29.01], [2.95, 0.43, 28.87], [1.14, 13.16, 28.28], [4.17, 1.89, 28.14], [4.76, 2.16, 25.02], [-0.08, 3.31, 27.34], [1.41, 5.51, 46.31], [4.07, 4.96, 46.31], [2.57, 4.28, 45.5], [-0.09, 6.19, 45.5], [3.59, 7.21, 44.87], [0.92, 7.78, 44.87], [-0.27, 5.5, 43.74], [2.4, 4.97, 43.74], [0.82, 4.08, 43.07], [3.48, 6.4, 43.07], [1.91, 7.23, 42.31], [4.57, 7.78, 42.32], [3.38, 5.52, 41.33], [0.72, 4.96, 41.33], [4.47, 4.11, 40.59], [1.8, 6.37, 40.59], [0.25, 7.25, 39.83], [2.92, 7.76, 39.84], [1.7, 5.49, 38.87], [4.37, 4.99, 38.86], [2.82, 4.11, 38.11], [0.15, 6.37, 38.11], [3.94, 7.25, 37.35], [1.27, 7.76, 37.35], [0.06, 5.49, 36.39], [2.72, 4.99, 36.38], [1.17, 4.11, 35.63], [3.84, 6.37, 35.63], [2.29, 7.25, 34.87], [-0.38, 7.76, 34.87], [3.74, 5.49, 33.9], [1.07, 4.99, 33.9], [-0.47, 4.11, 33.14], [2.19, 6.37, 33.14], [0.64, 7.24, 32.38], [3.31, 7.74, 32.43], [2.11, 5.53, 31.37], [-0.55, 4.97, 31.38], [3.21, 4.17, 30.6], [0.52, 6.38, 30.63], [4.25, 7.19, 29.93], [1.67, 7.74, 29.91], [0.45, 5.58, 28.83], [3.08, 5.03, 28.7], [1.41, 4.03, 28.18], [4.25, 6.59, 28.06], [0.0, 6.11, 26.43], [-0.09, 8.23, 27.69], [1.41, 10.04, 46.31], [4.07, 9.48, 46.31], [2.57, 8.8, 45.5], [-0.09, 10.71, 45.5], [3.59, 11.74, 44.87], [0.92, 12.3, 44.87], [-0.27, 10.02, 43.74], [2.4, 9.49, 43.74], [0.82, 8.6, 43.07], [3.48, 10.92, 43.07], [1.91, 11.76, 42.31], [4.57, 12.3, 42.32], [3.38, 10.04, 41.33], [0.72, 9.48, 41.33], [4.47, 8.63, 40.59], [1.8, 10.9, 40.59], [0.25, 11.78, 39.83], [2.92, 12.28, 39.84], [1.7, 10.01, 38.87], [4.37, 9.51, 38.86], [2.82, 8.63, 38.11], [0.15, 10.9, 38.11], [3.94, 11.78, 37.35], [1.27, 12.28, 37.35], [0.06, 10.01, 36.39], [2.72, 9.51, 36.38], [1.17, 8.63, 35.63], [3.84, 10.9, 35.63], [2.29, 11.78, 34.87], [-0.38, 12.28, 34.87], [3.74, 10.01, 33.9], [1.07, 9.51, 33.9], [-0.47, 8.63, 33.14], [2.19, 10.9, 33.14], [0.62, 11.77, 32.42], [3.29, 12.29, 32.39], [2.06, 10.01, 31.44], [-0.56, 9.47, 31.43], [3.19, 8.61, 30.74], [0.47, 10.92, 30.7], [4.26, 11.71, 29.91], [1.59, 12.26, 29.89], [0.61, 10.16, 28.97], [3.2, 9.47, 29.09], [1.59, 8.73, 28.28], [4.33, 10.49, 27.98], [5.51, 10.4, 26.35], [-0.28, 12.19, 27.57]], "largest_force_eV_per_A": 0.063}, "notes_on_the_results": {"warnings": ["The joined cell has rearranged, moving an atom of O in InPO₄ by 1.7 Å and an atom of H in MgH₂ by 3.3 Å, and another search could end elsewhere.", "The crystals have begun to react or mix, and the values include that. These atoms have lost at least half of their shortest bonds to their own crystal, and are bonded to the other: 3 H of MgH₂ (from Mg to In)."]}, "run_times": ["structure search with the learned potential PET-MAD and D3 (264 atoms): 1,054 s on 16 vCPUs (AMD EPYC).", "r²SCAN+rVV10 potentials and edges of a bulk crystal in our DFT code, 2 runs (6 to 12 atoms): 4 to 8 s each on 16 vCPUs (AMD EPYC).", "HSE06 band edges of a bulk crystal in our DFT code, 2 runs (6 to 12 atoms): 4 to 18 s each on 16 vCPUs (AMD EPYC).", "r²SCAN+rVV10 relaxation of a slab in our DFT code, 4 runs (120 to 264 atoms): 78 to 2,205 s each on 16 vCPUs (Intel Xeon).", "r²SCAN+rVV10 single point of a slab in our DFT code, 3 runs (120 to 264 atoms): 41 to 179 s each on 16 vCPUs (Intel Xeon)."]}